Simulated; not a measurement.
{"formula": "Ba5Ga4Te4S7", "space_group": "Imm2", "property": "effective masses", "method": {"name": "r²SCAN+rVV10 without spin–orbit coupling or phonons, as the bare bands' conductivity masses, averaged over each edge's carriers at 300 K", "program": "The DFT code and BoltzTraP2 26.3.1", "known_error": "In our tests against HSE06 with spin–orbit coupling, r²SCAN's mean masses were 8% off for the electrons of 12 semiconductors and 13% off for the holes of nine, which were mostly too light."}, "notes": ["A carrier's mass is the harmonic mean over directions.", "The distance to the next band is the least at one k-point, among the states within 0.1 eV of the edge.", "Spin–orbit coupling on its heavy atoms can change the masses markedly.", "Coordinates of k are in the reciprocal axes of the conventional cell.", "The remaining notes are on the crystal's structure and ground state.", "The gap in r²SCAN+rVV10 is typically 20 to 30% too narrow, by our tests."], "structure": {"cell": {"a": 4.27, "b": 39.078, "c": 7.059}, "sites": [["Ba", "2a", 0, 0, 0], ["Ba", "4d", 0, 0.1123, 0.1561], ["Ba", "4d", 0, 0.1909, 0.6499], ["Ga", "4d", 0, 0.3083, 0.6451], ["Ga", "4d", 0, 0.4483, 0.012], ["Te", "4d", 0, 0.0841, 0.6527], ["Te", "4d", 0, 0.2329, 0.1396], ["S", "2b", 0, 0.5, 0.1639], ["S", "4d", 0, 0.3432, 0.8953], ["S", "4d", 0, 0.3448, 0.4012], ["S", "4d", 0, 0.4485, 0.6913]], "relaxed_in": "r²SCAN+rVV10", "starting_structure": "a guess, made by putting other elements into another crystal's structure, and relaxing or resizing it with learned potentials"}, "values": {"electron_mass_mₑ": 0.28, "electron_masses_by_direction_mₑ": {"along a": 0.12, "along c": 0.63, "along b": 1.2}, "electron_density_of_states_mass_mₑ": 0.37, "effective_density_of_conduction_states_at_300_K_per_cm3": 5.6e+18, "conduction_bottom_at": "Γ", "distance_to_the_next_conduction_band_eV": 0.16, "hole_mass_mₑ": 1.2, "hole_masses_by_direction_mₑ": {"along c": 0.51, "along a": 1.8, "along b": 30}, "hole_density_of_states_mass_mₑ": 1.6, "effective_density_of_valence_states_at_300_K_per_cm3": 5e+19, "valence_top_at": "zone-boundary point k = (0, 1, 0)", "distance_to_the_next_valence_band_eV": 0.27}, "ground_state": {"method": "r²SCAN+rVV10", "program": "dft", "energy_above_hull_meV_per_atom": 0, "magnetic_order": "none"}, "notes_on_the_results": {"notes": ["The valence band comes within 0.02 eV of its top at Γ too."]}, "run_times": {"this_property": ["r²SCAN+rVV10 single point with band energies, 6 runs (20 atoms, 36 k-points): from 33 s (bands at 27 k-points) to 1.8 min (bands at 320 k-points) on 16 vCPUs (AMD EPYC), summing to 7.4 min.", "BoltzTraP2, band interpolation and Boltzmann transport (20 atoms, 6 bands, 363 irreducible k-points): 10 s on 4 vCPUs (AMD EPYC).", "Together these used 2.0 vCPU-hours."]}}